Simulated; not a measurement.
{"series": "On ScF₃(100) at its sixfold site, one Sc atom takes one CO after another", "what_changes": "their number", "about": "These values are gathered from the members' own records, and the series may have further members that aren't given here. A pair of members is compared in the methods that have both. The methods disagree on it if two put it in opposite orders, each by more than any stated margin, and it's otherwise too close to tell if one is within that margin. Signs are counted likewise. A percentage is null where the mean size is within the margin. Agreement between methods doesn't show that they're right.", "quantities": [{"quantity": "the energy for the atom to leave with its ligands, in eV", "methods_and_checks": ["A model of a step in thermal atomic layer etching. Materials and reagents are varied systematically, so this pair needn't be a known or workable etch. Each value is the energy of its equation's right side less the left, so a large positive one is a very unfavourable step. What isn't in square brackets is a gas. Each gas is the one written molecule, though some would condense or form dimers, as those of Al and Ga do strongly. Plane-wave PAW DFT, with no zero-point terms. Learned potentials proposed the structures, r²SCAN+rVV10 converged them, and any other method is a single point on those. RPBE has no dispersion term, so can put a state that dispersion binds, as it does a large adsorbed molecule, far too high. This sort of step hasn't been checked against measurements on surfaces. With two or more ligands on the atom, one search alone can miss a far lower form. "], "members": [{"member": "1", "note": "[Sc with 1 CO] → [vacancy] + ScF₃(CO). By a learned potential, the surface with 1 CO on its Sc atom is metastable by about 0.5 eV. Its own record lists a doubt.", "r²SCAN+rVV10": 4.32, "HSE06-D3(BJ)": 4.7, "rev-vdW-DF2": 4.0, "RPBE": 3.62, "ωB97M-V": 4.41}, {"member": "2", "note": "[Sc with 2 CO] → [vacancy] + ScF₃(CO)₂. With 2 CO, 1 of the surface's own F has gone to a new site, and that state's energy includes this, on which the methods can differ much. By a learned potential, the surface with 2 CO on its Sc atom is metastable by about 1.1 eV. Its own record lists a doubt.", "r²SCAN+rVV10": 3.62, "HSE06-D3(BJ)": 3.54, "rev-vdW-DF2": 2.9, "RPBE": 1.31, "ωB97M-V": 3.58}], "agreement": {"margin": 0.03, "all methods but RPBE": {"on_each_member's_sign": {"agree": 2, "disagree": 0}, "on_each_pair's_order": {"agree": 1, "disagree": 0}}, "all methods": {"on_each_member's_sign": {"agree": 2, "disagree": 0}, "on_each_pair's_order": {"agree": 1, "disagree": 0}}, "HSE06-D3(BJ) against r²SCAN+rVV10": {"on_each_member's_sign": {"agree": 2, "disagree": 0}, "on_each_pair's_order": {"agree": 1, "disagree": 0}, "mean_difference": 0.15, "mean_absolute_difference_as_percent_of_the_mean_size": 5.8, "mean_absolute_difference_in_changes_between_members_as_percent_of_their_mean_size": 65.7}, "rev-vdW-DF2 against r²SCAN+rVV10": {"on_each_member's_sign": {"agree": 2, "disagree": 0}, "on_each_pair's_order": {"agree": 1, "disagree": 0}, "mean_difference": -0.52, "mean_absolute_difference_as_percent_of_the_mean_size": 13.1, "mean_absolute_difference_in_changes_between_members_as_percent_of_their_mean_size": 57.1}, "ωB97M-V against r²SCAN+rVV10": {"on_each_member's_sign": {"agree": 2, "disagree": 0}, "on_each_pair's_order": {"agree": 1, "disagree": 0}, "mean_difference": 0.025, "mean_absolute_difference_as_percent_of_the_mean_size": 1.6, "mean_absolute_difference_in_changes_between_members_as_percent_of_their_mean_size": 18.6}, "RPBE against r²SCAN+rVV10": {"on_each_member's_sign": {"agree": 2, "disagree": 0}, "on_each_pair's_order": {"agree": 1, "disagree": 0}, "mean_difference": -1.51, "mean_absolute_difference_as_percent_of_the_mean_size": 37.9, "mean_absolute_difference_in_changes_between_members_as_percent_of_their_mean_size": 230.0}}}, {"quantity": "the energy of the whole removal from this site, in eV", "methods_and_checks": ["A model of a step in thermal atomic layer etching. Materials and reagents are varied systematically, so this pair needn't be a known or workable etch. Each value is the energy of its equation's right side less the left, so a large positive one is a very unfavourable step. What isn't in square brackets is a gas. Each gas is the one written molecule, though some would condense or form dimers, as those of Al and Ga do strongly. Plane-wave PAW DFT, with no zero-point terms. Learned potentials proposed the structures, r²SCAN+rVV10 converged them, and any other method is a single point on those. RPBE has no dispersion term, so can put a state that dispersion binds, as it does a large adsorbed molecule, far too high. This sort of step hasn't been checked against measurements on surfaces. With two or more ligands on the atom, one search alone can miss a far lower form. "], "members": [{"member": "1", "note": "[surface] + CO → [vacancy] + ScF₃(CO). Its own record lists a doubt.", "r²SCAN+rVV10": 3.95, "HSE06-D3(BJ)": 4.49, "rev-vdW-DF2": 3.76, "RPBE": 3.75, "ωB97M-V": 4.03}, {"member": "2", "note": "[surface] + 2 CO → [vacancy] + ScF₃(CO)₂. Its own record lists a doubt.", "r²SCAN+rVV10": 3.44, "HSE06-D3(BJ)": 4.03, "rev-vdW-DF2": 3.31, "RPBE": 3.46, "ωB97M-V": 3.57}], "agreement": {"margin": 0.03, "all methods but RPBE": {"on_each_member's_sign": {"agree": 2, "disagree": 0}, "on_each_pair's_order": {"agree": 1, "disagree": 0}}, "all methods": {"on_each_member's_sign": {"agree": 2, "disagree": 0}, "on_each_pair's_order": {"agree": 1, "disagree": 0}}, "HSE06-D3(BJ) against r²SCAN+rVV10": {"on_each_member's_sign": {"agree": 2, "disagree": 0}, "on_each_pair's_order": {"agree": 1, "disagree": 0}, "mean_difference": 0.565, "mean_absolute_difference_as_percent_of_the_mean_size": 15.3, "mean_absolute_difference_in_changes_between_members_as_percent_of_their_mean_size": 9.8}, "rev-vdW-DF2 against r²SCAN+rVV10": {"on_each_member's_sign": {"agree": 2, "disagree": 0}, "on_each_pair's_order": {"agree": 1, "disagree": 0}, "mean_difference": -0.16, "mean_absolute_difference_as_percent_of_the_mean_size": 4.3, "mean_absolute_difference_in_changes_between_members_as_percent_of_their_mean_size": 11.8}, "ωB97M-V against r²SCAN+rVV10": {"on_each_member's_sign": {"agree": 2, "disagree": 0}, "on_each_pair's_order": {"agree": 1, "disagree": 0}, "mean_difference": 0.105, "mean_absolute_difference_as_percent_of_the_mean_size": 2.8, "mean_absolute_difference_in_changes_between_members_as_percent_of_their_mean_size": 9.8}, "RPBE against r²SCAN+rVV10": {"on_each_member's_sign": {"agree": 2, "disagree": 0}, "on_each_pair's_order": {"agree": 1, "disagree": 0}, "mean_difference": -0.09, "mean_absolute_difference_as_percent_of_the_mean_size": 3.0, "mean_absolute_difference_in_changes_between_members_as_percent_of_their_mean_size": 43.1}}}, {"quantity": "the energy of the whole removal from the bulk crystal, in eV", "methods_and_checks": ["A model of a step in thermal atomic layer etching. Materials and reagents are varied systematically, so this pair needn't be a known or workable etch. Each value is the energy of its equation's right side less the left, so a large positive one is a very unfavourable step. What isn't in square brackets is a gas. Each gas is the one written molecule, though some would condense or form dimers, as those of Al and Ga do strongly. Plane-wave PAW DFT, with no zero-point terms. Learned potentials proposed the structures, r²SCAN+rVV10 converged them, and any other method is a single point on those. RPBE has no dispersion term, so can put a state that dispersion binds, as it does a large adsorbed molecule, far too high. This sort of step hasn't been checked against measurements on surfaces. With two or more ligands on the atom, one search alone can miss a far lower form. "], "members": [{"member": "1", "note": "[Sc's share of the crystal] + CO → ScF₃(CO). Its own record lists a doubt.", "r²SCAN+rVV10": 3.14, "HSE06-D3(BJ)": 3.11, "rev-vdW-DF2": 2.68, "RPBE": 2.03, "ωB97M-V": 3.22}, {"member": "2", "note": "[Sc's share of the crystal] + 2 CO → ScF₃(CO)₂. Its own record lists a doubt.", "r²SCAN+rVV10": 2.63, "HSE06-D3(BJ)": 2.65, "rev-vdW-DF2": 2.24, "RPBE": 1.74, "ωB97M-V": 2.77}], "agreement": {"margin": 0.03, "all methods but RPBE": {"on_each_member's_sign": {"agree": 2, "disagree": 0}, "on_each_pair's_order": {"agree": 1, "disagree": 0}}, "all methods": {"on_each_member's_sign": {"agree": 2, "disagree": 0}, "on_each_pair's_order": {"agree": 1, "disagree": 0}}, "HSE06-D3(BJ) against r²SCAN+rVV10": {"on_each_member's_sign": {"agree": 2, "disagree": 0}, "on_each_pair's_order": {"agree": 1, "disagree": 0}, "mean_difference": -0.005, "mean_absolute_difference_as_percent_of_the_mean_size": 0.9, "mean_absolute_difference_in_changes_between_members_as_percent_of_their_mean_size": 9.8}, "rev-vdW-DF2 against r²SCAN+rVV10": {"on_each_member's_sign": {"agree": 2, "disagree": 0}, "on_each_pair's_order": {"agree": 1, "disagree": 0}, "mean_difference": -0.425, "mean_absolute_difference_as_percent_of_the_mean_size": 14.7, "mean_absolute_difference_in_changes_between_members_as_percent_of_their_mean_size": 13.7}, "ωB97M-V against r²SCAN+rVV10": {"on_each_member's_sign": {"agree": 2, "disagree": 0}, "on_each_pair's_order": {"agree": 1, "disagree": 0}, "mean_difference": 0.11, "mean_absolute_difference_as_percent_of_the_mean_size": 3.8, "mean_absolute_difference_in_changes_between_members_as_percent_of_their_mean_size": 11.8}, "RPBE against r²SCAN+rVV10": {"on_each_member's_sign": {"agree": 2, "disagree": 0}, "on_each_pair's_order": {"agree": 1, "disagree": 0}, "mean_difference": -1.0, "mean_absolute_difference_as_percent_of_the_mean_size": 34.7, "mean_absolute_difference_in_changes_between_members_as_percent_of_their_mean_size": 43.1}}}]}